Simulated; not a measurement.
{"material": "Pnma SnSe(100) on R-3m BaNiF₆(11-20)", "family": "junctions of semiconductors and insulators", "design": {"substrate": "BaNiF6", "film": "SnSe", "fit": 1}, "method": "One abrupt interface between two stoichiometric slabs in vacuum, at 0 K, with the film strained to the substrate. Indices are on the axes of each space group's standard setting. Each crystal was relaxed beforehand in r²SCAN+rVV10 in VASP. The learned potential PET-MAD ranked its faces and endings, and with D3 chose the arrangement, and but for magnetic metals and some other magnets set the film's thinning and inner displacements and each slab's far face, which DFT holds as they are. r²SCAN+rVV10 in our DFT code (PAW, 480 eV, dipole correction) relaxed up to 6 Å on each side of the interface, and the same atoms of each slab alone, for up to three pairs of endings. The values are those of the pair with the highest work of separation less the cost of its two cuts, which is the potential's less what the bare slabs gain in DFT. Band edges are those of the unstrained bulk crystals in HSE06, plus any spin–orbit shift from r²SCAN in VASP, lined up by the atoms' potentials in each slab's middle, and followed to the interface along any field there.", "check_against_measurements": {"summary": "The valence offsets were compared with published measurements on 103 pairs, whatever face was measured, and the conduction offsets on 40, many of them derived from measured gaps. They were 0.91 and 0.93 eV off (root mean square). Half of the valence offsets were within 0.38 eV, but 19 missed by over 1 eV, and the worst by 3.9 eV. Sorted afterwards, those with a face that is said to be made neutral by a partly filled plane, or with a warning of a field, did no better than predicting no change, and those with a gap of over 6 eV were about 1.2 eV off. The work and the dipole are unchecked. About a fifth of the library was added after this comparison: most of its magnets, ordered alloys and semimetals, every crystal of over 24 atoms, and those with Pr, Nd or a noble gas.", "properties": {"valence offset": {"bar": "missed, with a mean error in a change of 0.92 eV, against a bar of 0.35 and 1.76 for predicting no change", "least_change_taken_as_resolved": "0.95 eV"}, "conduction offset": {"bar": "missed, with a mean error in a change of 0.70 eV, against a bar of 0.35 and 1.42 for predicting no change", "least_change_taken_as_resolved": "0.95 eV"}}}, "warnings": ["Nothing tests how far the two crystals would react in time, or whether this interface could be grown. Other faces, endings or oxygen contents can give very different values."], "caution": "Some of these results are doubtful; see the notes after them.", "substrate": {"formula": "BaNiF6", "space_group": "R-3m", "lattice_lengths_A": [7.248, 7.248, 6.913], "face": "(11-20)", "cells_in_the_ending": 1, "outer_planes_before_relaxing": "F₂, BaNiF₂ at 1.2 Å, F₂ at 2.5 Å", "on_the_relaxed_bare_face": "each element's outermost atom lies at a depth of 0.0 Å for F, 1.3 Å for Ni and 1.4 Å for Ba", "hse06_gap_eV": 3.98, "r2scan_rvv10_gap_without_spin_orbit_coupling_eV": 2.13, "spin_orbit_coupling_included": true, "bare_ionisation_energy_eV": 10.59, "bare_electron_affinity_eV": 6.61}, "film": {"formula": "SnSe", "space_group": "Pnma", "lattice_lengths_A": [11.486, 4.112, 4.608], "face": "(100)", "cells_in_the_ending": 1, "outer_planes_before_relaxing": "Sn, Se at 0.3 Å, Se at 2.7 Å", "on_the_relaxed_bare_face": "each element's outermost atom lies at a depth of 0.0 Å for Sn and 0.3 Å for Se", "note": "The lattice lengths are the unstrained crystal's, and the bare levels the strained film's.", "hse06_gap_eV": 0.98, "r2scan_rvv10_gap_without_spin_orbit_coupling_eV": 0.84, "spin_orbit_coupling_included": true, "bare_ionisation_energy_eV": 4.75, "bare_electron_affinity_eV": 3.77}, "fit": "3 cells of SnSe(100) on 2 of BaNiF₆(11-20), with [011] along [1-102], in 57.9 Å² and 128 atoms; the film is strained by +1.8% and +0.0% in the plane and −0.2% along its normal", "values": {"valence_offset_eV": 3.51, "conduction_offset_eV": 0.52, "work_of_separation_J_per_m2": 0.85, "shortest_distance_across_A": 1.96, "interface_dipole_eV": -2.32, "alignment": "staggered (type II), with the lower conduction edge in BaNiF₆ and the higher valence edge in SnSe"}, "standard_errors": {"valence_offset_eV": 0.2, "conduction_offset_eV": 0.2, "interface_dipole_eV": 0.2}, "definitions": {"valence_offset_eV": "The film's valence edge less the substrate's.", "conduction_offset_eV": "The film's conduction edge less the substrate's.", "work_of_separation_J_per_m2": "The energy to part the interface into two relaxed slabs, with the film still strained.", "shortest_distance_across_A": "The shortest distance between an atom of the substrate and one of the film.", "interface_dipole_eV": "How far joining raises the film's levels against the substrate's, from where a common vacuum level puts them.", "standard_errors": "Rough allowances for tied endings, a field in a slab, charge in r²SCAN's bands or a semimetal's gap on the k-mesh. They aren't statistical, and leave out the method's own error."}, "search": ["the learned potential PET-MAD, with D3's dispersion, relaxed 32 placings, and has a work of separation of 1.08 J/m² for this one", "BaNiF₆ ends, before relaxing and in one cell of its face, in F₂, BaNiF₂ at 1.2 Å, F₂ at 2.5 Å", "SnSe ends, before relaxing and in one cell of its face, in Sn, Se at 0.3 Å, Se at 2.7 Å"], "other_endings": [], "bonding": "shortest distance across 1.96 Å (Sn–F, the film's atom first); contacts within 1.17 times their covalent radii and 0.7 Å of both atoms' shortest: Sn–F 6.9 per nm² at 1.96–2.25 Å", "structure": {"cell_A": [[-1.442, 6.056, 0.0], [-9.554, 0.0, 0.0], [0.0, 0.0, 53.76]], "symbols": "F F Ba Ni F F F F F F Ba Ni F F F F F F Ba Ni F F F F F F Ba Ni F F F F F F Ba Ni F F F F F F Ba Ni F F F F F F Ba Ni F F F F F F Ba Ni F F F F F F Ba Ni F F F F F F Ba Ni F F F F Sn Se Se Sn Sn Se Se Sn Sn Se Se Sn Sn Se Se Sn Sn Se Se Sn Sn Se Se Sn Sn Se Se Sn Sn Se Se Sn Sn Se Se Sn Sn Se Se Sn Sn Se Se Sn Sn Se Se Sn", "substrate_atoms": 80, "positions_from_the_learned_potential_A": [[-2.02, 3.67, 7.04], [-4.24, 2.41, 7.07], [-4.78, 0.01, 8.42], [-3.11, 3.03, 8.27], [-2.33, 1.43, 8.23], [-3.89, 4.64, 8.27], [-4.21, 2.43, 9.56], [-1.97, 3.63, 9.53], [-1.27, 0.59, 10.76], [-4.97, 5.48, 10.77], [-5.5, 3.03, 11.97], [-2.39, 0.0, 12.01], [-3.09, 4.45, 11.99], [-3.13, 1.62, 12.0], [-4.97, 5.47, 13.24], [-1.25, 0.58, 13.24], [-1.97, 3.61, 14.39], [-4.25, 2.44, 14.39], [-6.22, 6.06, 15.63], [-3.11, 3.03, 15.63], [-2.37, 1.41, 15.63], [-3.85, 4.65, 15.63], [-4.25, 2.44, 16.87], [-1.97, 3.61, 16.87], [-1.25, 0.58, 18.01], [-4.97, 5.47, 18.01], [-5.49, 3.04, 19.12], [-2.42, 0.03, 19.25], [-3.09, 4.48, 19.33], [-3.18, 1.64, 19.25], [-5.03, 5.49, 20.49], [-1.34, 0.68, 20.52], [-1.87, 3.56, 21.74], [-4.34, 2.6, 21.9], [-4.82, 0.11, 22.72], [-3.15, 3.28, 23.04], [-2.55, 1.62, 23.44], [-3.79, 4.94, 22.9], [-4.34, 3.1, 24.65], [-1.92, 3.97, 24.27], [-6.79, 3.67, 7.04], [-9.02, 2.41, 7.07], [-9.55, 0.01, 8.42], [-7.89, 3.03, 8.27], [-7.11, 1.43, 8.23], [-8.66, 4.64, 8.27], [-8.99, 2.43, 9.56], [-6.75, 3.63, 9.53], [-6.05, 0.59, 10.76], [-9.74, 5.48, 10.77], [-0.72, 3.03, 11.97], [-7.17, 0.0, 12.01], [-7.86, 4.45, 11.99], [-7.91, 1.62, 12.0], [-9.74, 5.47, 13.24], [-6.03, 0.58, 13.24], [-6.75, 3.61, 14.39], [-9.02, 2.44, 14.39], [-11.0, 6.06, 15.63], [-7.89, 3.03, 15.63], [-7.15, 1.41, 15.63], [-8.63, 4.65, 15.63], [-9.02, 2.44, 16.87], [-6.75, 3.61, 16.87], [-6.03, 0.58, 18.01], [-9.74, 5.47, 18.01], [-10.28, 3.03, 19.18], [-7.17, 0.01, 19.24], [-7.81, 4.47, 19.33], [-7.94, 1.61, 19.24], [-9.73, 5.43, 20.48], [-6.11, 0.67, 20.55], [-6.56, 3.62, 22.8], [-8.77, 2.4, 21.79], [-9.5, 0.06, 22.56], [-8.06, 3.0, 23.49], [-7.2, 1.42, 23.89], [-8.73, 4.67, 23.48], [-9.54, 2.18, 24.31], [-6.14, 4.96, 25.37], [-4.29, 2.78, 46.72], [-3.34, 0.16, 46.43], [-4.06, 3.18, 44.03], [-5.01, 5.79, 43.74], [-4.87, 1.68, 40.98], [-5.83, 4.28, 40.65], [-5.11, 1.25, 38.26], [-5.59, 4.7, 37.94], [-4.3, 2.7, 35.24], [-3.34, 0.1, 34.92], [-4.06, 3.13, 32.53], [-5.02, 5.73, 32.2], [-4.79, 1.77, 29.65], [-5.81, 4.42, 29.04], [-5.1, 1.38, 26.94], [-4.93, 3.91, 26.5], [-7.95, 4.8, 46.72], [-7.01, 2.18, 46.43], [-7.72, 5.2, 44.03], [-7.23, 1.76, 43.74], [-8.54, 3.7, 40.98], [-8.06, 0.24, 40.65], [-8.78, 3.27, 38.26], [-7.82, 0.67, 37.94], [-7.97, 4.72, 35.24], [-7.01, 2.12, 34.92], [-7.73, 5.15, 32.53], [-7.25, 1.69, 32.2], [-8.55, 3.74, 29.39], [-8.09, 0.25, 29.18], [-8.58, 3.37, 26.75], [-7.73, 0.76, 26.39], [-0.62, 0.76, 46.72], [-1.12, 4.2, 46.43], [-0.39, 1.16, 44.03], [-1.34, 3.77, 43.74], [-2.65, 5.71, 40.98], [-2.17, 2.26, 40.65], [-2.89, 5.29, 38.26], [-1.93, 2.69, 37.94], [-0.64, 0.68, 35.24], [-1.12, 4.14, 34.92], [-0.4, 1.11, 32.53], [-1.36, 3.71, 32.2], [-2.68, 5.74, 29.51], [-2.15, 2.23, 29.24], [-2.75, 5.19, 26.79], [-1.54, 2.55, 25.89]], "relaxed_positions_A": [[-2.02, 3.67, 7.04], [-4.24, 2.41, 7.07], [-4.78, 0.01, 8.42], [-3.11, 3.03, 8.27], [-2.33, 1.43, 8.23], [-3.89, 4.64, 8.27], [-4.21, 2.43, 9.56], [-1.97, 3.63, 9.53], [-1.27, 0.59, 10.76], [-4.97, 5.48, 10.77], [-5.5, 3.03, 11.97], [-2.39, 0.0, 12.01], [-3.09, 4.45, 11.99], [-3.13, 1.62, 12.0], [-4.97, 5.47, 13.24], [-1.25, 0.58, 13.24], [-1.97, 3.61, 14.39], [-4.25, 2.44, 14.39], [-6.22, 6.06, 15.63], [-3.11, 3.03, 15.63], [-2.37, 1.41, 15.63], [-3.85, 4.65, 15.63], [-4.25, 2.44, 16.87], [-1.97, 3.61, 16.87], [-1.25, 0.58, 18.01], [-4.97, 5.47, 18.01], [-5.49, 3.04, 19.23], [-2.42, 0.03, 19.25], [-3.11, 4.48, 19.31], [-3.17, 1.64, 19.24], [-5.04, 5.51, 20.49], [-1.32, 0.66, 20.51], [-1.89, 3.63, 21.68], [-4.35, 2.57, 21.82], [-4.85, 0.14, 22.79], [-3.18, 3.27, 23.0], [-2.56, 1.61, 23.34], [-3.84, 4.92, 22.87], [-4.38, 3.02, 24.62], [-1.95, 3.97, 24.24], [-6.79, 3.67, 7.04], [-9.02, 2.41, 7.07], [-9.55, 0.01, 8.42], [-7.89, 3.03, 8.27], [-7.11, 1.43, 8.23], [-8.66, 4.64, 8.27], [-8.99, 2.43, 9.56], [-6.75, 3.63, 9.53], [-6.05, 0.59, 10.76], [-9.74, 5.48, 10.77], [-0.72, 3.03, 11.97], [-7.17, 0.0, 12.01], [-7.86, 4.45, 11.99], [-7.91, 1.62, 12.0], [-9.74, 5.47, 13.24], [-6.03, 0.58, 13.24], [-6.75, 3.61, 14.39], [-9.02, 2.44, 14.39], [-11.0, 6.06, 15.63], [-7.89, 3.03, 15.63], [-7.15, 1.41, 15.63], [-8.63, 4.65, 15.63], [-9.02, 2.44, 16.87], [-6.75, 3.61, 16.87], [-6.03, 0.58, 18.01], [-9.74, 5.47, 18.01], [-10.26, 3.03, 19.29], [-7.16, 0.02, 19.25], [-7.82, 4.47, 19.33], [-7.93, 1.62, 19.22], [-9.73, 5.45, 20.49], [-6.09, 0.67, 20.55], [-6.6, 3.64, 22.66], [-8.83, 2.39, 21.71], [-9.52, 0.06, 22.6], [-8.07, 3.02, 23.41], [-7.22, 1.43, 23.77], [-8.75, 4.69, 23.42], [-9.55, 2.23, 24.24], [-6.14, 4.9, 25.32], [-4.23, 2.83, 46.68], [-3.28, 0.21, 46.39], [-4.0, 3.23, 43.99], [-4.95, 5.84, 43.7], [-4.81, 1.73, 40.94], [-5.77, 4.33, 40.61], [-5.05, 1.3, 38.22], [-5.53, 4.75, 37.9], [-4.24, 2.75, 35.2], [-3.28, 0.15, 34.88], [-4.0, 3.18, 32.49], [-4.96, 5.78, 32.16], [-4.74, 1.82, 29.66], [-5.8, 4.4, 28.99], [-5.06, 1.33, 26.94], [-4.94, 3.86, 26.46], [-7.89, 4.85, 46.68], [-6.95, 2.23, 46.39], [-7.66, 5.25, 43.99], [-7.17, 1.8, 43.7], [-8.48, 3.74, 40.94], [-8.0, 0.29, 40.61], [-8.72, 3.32, 38.22], [-7.76, 0.72, 37.9], [-7.91, 4.77, 35.2], [-6.95, 2.17, 34.88], [-7.67, 5.19, 32.49], [-7.19, 1.74, 32.16], [-8.54, 3.73, 29.39], [-8.09, 0.24, 29.16], [-8.56, 3.36, 26.74], [-7.7, 0.72, 26.43], [-0.56, 0.81, 46.68], [-1.06, 4.25, 46.39], [-0.33, 1.21, 43.99], [-1.28, 3.82, 43.7], [-2.59, 5.76, 40.94], [-2.11, 2.31, 40.61], [-2.83, 5.34, 38.22], [-1.87, 2.73, 37.9], [-0.58, 0.73, 35.2], [-1.06, 4.18, 34.88], [-0.34, 1.16, 32.49], [-1.3, 3.76, 32.16], [-2.68, 5.74, 29.48], [-2.1, 2.25, 29.2], [-2.76, 5.17, 26.76], [-1.51, 2.57, 25.87]], "largest_force_eV_per_A": 0.069}, "notes_on_the_results": {"warnings": ["In r²SCAN's narrower gaps the two crystals' bands overlap, so charge that passes between them may make the offsets too small.", "The joined cell has rearranged, moving an atom of F in BaNiF₆ by 1.9 Å, and another search could end elsewhere.", "The crystals have begun to react or mix, and the values include that. These atoms have lost at least half of their shortest bonds to their own crystal, and are bonded to the other: 1 F of BaNiF₆ (from Ni to Sn)."]}, "run_times": ["structure search with the learned potential PET-MAD and D3 (128 atoms): 415 s on 16 vCPUs (AMD EPYC).", "r²SCAN+rVV10 potentials and edges of a bulk crystal in our DFT code, 2 runs (8 atoms): 6 to 18 s each on 16 vCPUs (AMD EPYC).", "HSE06 band edges of a bulk crystal in our DFT code, 2 runs (8 atoms): 9 to 15 s each on 16 vCPUs (AMD EPYC).", "r²SCAN+rVV10 relaxation of a slab in our DFT code, 3 runs (48 to 128 atoms): 66 to 1,082 s each on 16 vCPUs (AMD EPYC, Intel Xeon).", "r²SCAN+rVV10 single point of a slab in our DFT code, 3 runs (48 to 128 atoms): 28 to 176 s each on 16 vCPUs (AMD EPYC, Intel Xeon)."]}